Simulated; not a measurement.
{"material": "Fd-3m LiGa(100) on Pnnm FeAs₂(101)", "family": "metals on semiconductors and insulators", "design": {"substrate": "FeAs2", "film": "LiGa", "fit": 1}, "method": "One abrupt interface between two stoichiometric slabs in vacuum, at 0 K, with the film strained to the substrate. Indices are on the axes of each space group's standard setting. Each crystal was relaxed beforehand in r²SCAN+rVV10 in VASP. The learned potential PET-MAD ranked its faces and endings, and with D3 chose the arrangement, and but for magnetic metals and some other magnets set the film's thinning and inner displacements and each slab's far face, which DFT holds as they are. r²SCAN+rVV10 in our DFT code (PAW, 480 eV, dipole correction) relaxed up to 6 Å on each side of the interface, and the same atoms of each slab alone, for up to three pairs of endings. The values are those of the pair with the highest work of separation less the cost of its two cuts, which is the potential's less what the bare slabs gain in DFT. Band edges are those of the unstrained bulk crystals in HSE06, plus any spin–orbit shift from r²SCAN in VASP, lined up by the atoms' potentials in each slab's middle, and followed to the interface along any field there.", "check_against_measurements": {"summary": "The barriers were compared with published measurements on 249 pairs, whatever face was measured and with a pair's two barriers related by its measured gap, and were 0.45 eV off for electrons and 0.53 for holes (root mean square), with the largest misses on wide gaps. Their differences between two substrates under one metal beat predicting none, though for electrons only narrowly without the gaps of over 5 eV, but those between two metals on one substrate didn't: they were 0.44 eV off against 0.38, though 70% of those measured at 0.2 eV or more had the right sign. The works were compared with those of 62 pairs, mostly from liquid drops on ceramics or glass and then raised by 28% (the median by which the solid metals' calculated surface energies exceed their liquids' measured surface tensions), and were 0.76 J/m² too high on average, most of all on nitrides, SiC and diamond, and their differences were worse than predicting none (1.04 against 0.54 J/m²). The dipole is unchecked. Where two metals' barriers were calculated to differ by 0.65 eV or more, the measured difference was typically a third of that, so a ranking of metals is the calculation's, and may not hold in real contacts. The 25 electron barriers that were calculated at 0.6 eV or less, with 1.5 eV or more for holes, were 0.5 eV too low on average. About a fifth of the library was added after this comparison: most of its magnets, ordered alloys and semimetals, every crystal of over 24 atoms, and those with Pr, Nd or a noble gas. Eleven electron barriers with those metals, seven of them Cr's, were then 0.77 eV off, or 0.43 without Cr on BN, which was 2.2 eV too low. Three more were stopped unfinished.", "properties": {"electron barrier": {"bar": "missed, with an error in a change of substrate of 0.63 eV, against a bar of 0.40 and 1.31 for predicting no change", "least_change_taken_as_resolved": "0.65 eV"}, "hole barrier": {"bar": "missed, with an error in a change of substrate of 0.80 eV, against a bar of 0.40 and 1.71 for predicting no change", "least_change_taken_as_resolved": "0.8 eV"}}, "failed": {"a barrier's change between two metals on one substrate": "an error of 0.44 eV, against a bar of 0.40 and 0.38 for predicting no change", "work of separation": "an error in a change of 1.04 J/m², against a bar of 0.45 and 0.54 for predicting no change"}}, "known_limit": "Against measurements of liquid metals on crystals with a gap, this method's works of separation did worse than predicting no change. They are those of ideal, clean faces, and can be many times the measured ones, above all on diamond, SiC and nitrides.", "warnings": ["FeAs₂ is taken to have no magnetic order, and so has no spin here, whether or not r²SCAN would give it a moment.", "Nothing tests how far the two crystals would react in time, or whether this interface could be grown. Other faces, endings or oxygen contents can give very different values."], "caution": "Some of these results are doubtful; see the notes after them.", "substrate": {"formula": "FeAs2", "space_group": "Pnnm", "lattice_lengths_A": [5.241, 5.952, 2.864], "face": "(101)", "cells_in_the_ending": 1, "outer_planes_before_relaxing": "As₂, Fe₂ at 0.4 Å, As₂ at 0.9 Å, As₂ at 2.5 Å", "on_the_relaxed_bare_face": "each element's outermost atom lies at a depth of 0.0 Å for As and 0.5 Å for Fe", "hse06_gap_eV": 1.32, "r2scan_rvv10_gap_without_spin_orbit_coupling_eV": 0.52, "spin_orbit_coupling_included": true, "bare_ionisation_energy_eV": 5.39, "bare_electron_affinity_eV": 4.07}, "film": {"formula": "LiGa", "space_group": "Fd-3m", "lattice_lengths_A": [6.139, 6.139, 6.139], "face": "(100)", "cells_in_the_ending": 1, "outer_planes_before_relaxing": "LiGa, LiGa at 1.5 Å", "on_the_relaxed_bare_face": "each element's outermost atom lies at a depth of 0.0 Å for Li and 0.5 Å for Ga", "note": "The lattice lengths are the unstrained crystal's, and the bare levels the strained film's.", "bare_work_function_eV": 3.68}, "fit": "2 cells of LiGa(100) on 1 of FeAs₂(101), with [010] along [010], in 35.5 Å² and 86 atoms; the film is strained by −2.7% and −3.0% in the plane and +2.9% along its normal", "values": {"electron_barrier_eV": 0.84, "hole_barrier_eV": 0.48, "work_of_separation_J_per_m2": 2.09, "shortest_distance_across_A": 2.52, "interface_dipole_eV": -1.23}, "standard_errors": {}, "definitions": {"electron_barrier_eV": "The substrate's conduction edge less the Fermi level.", "hole_barrier_eV": "The Fermi level less the substrate's valence edge.", "work_of_separation_J_per_m2": "The energy to part the interface into two relaxed slabs, with the film still strained.", "shortest_distance_across_A": "The shortest distance between an atom of the substrate and one of the film.", "interface_dipole_eV": "How far joining raises the film's levels against the substrate's, from where a common vacuum level puts them."}, "search": ["the learned potential PET-MAD, with D3's dispersion, relaxed 32 placings, and has a work of separation of 2.12 J/m² for this one", "FeAs₂ ends, before relaxing and in one cell of its face, in As₂, Fe₂ at 0.4 Å, As₂ at 0.9 Å, As₂ at 2.5 Å", "LiGa ends, before relaxing and in one cell of its face, in LiGa, LiGa at 1.5 Å"], "other_endings": [], "bonding": "shortest distance across 2.52 Å (Ga–Fe, the film's atom first); contacts within 1.17 times their covalent radii and 0.7 Å of both atoms' shortest: Ga–Fe 5.6 per nm² at 2.52–2.58 Å, Ga–As 5.6 per nm² at 2.53–2.56 Å, Li–As 14.1 per nm² at 2.54–2.85 Å, Li–Fe 5.6 per nm² at 2.81–2.83 Å", "structure": {"cell_A": [[5.952, 0.0, 0.0], [0.0, 5.972, 0.0], [0.0, 0.0, 48.0]], "symbols": "As As Fe Fe As As As As Fe Fe As As As As Fe Fe As As As As Fe Fe As As As As Fe Fe As As As As Fe Fe As As As As Fe Fe As As As As Fe Fe As As As As Fe Fe As As Li Ga Li Ga Li Ga Li Ga Li Ga Li Ga Li Ga Li Ga Li Ga Li Ga Li Ga Li Ga Li Ga Li Ga Li Ga Li Ga", "substrate_atoms": 54, "positions_from_the_learned_potential_A": [[2.11, 4.21, 6.82], [0.87, 1.22, 6.83], [0.06, 5.09, 7.25], [2.92, 2.1, 7.25], [3.81, 5.94, 7.4], [5.12, 2.96, 7.4], [2.16, 2.83, 9.27], [0.82, 5.81, 9.27], [5.94, 3.64, 9.7], [2.99, 0.65, 9.7], [3.81, 4.5, 10.11], [5.12, 1.51, 10.1], [2.16, 1.44, 11.74], [0.82, 4.43, 11.74], [0.0, 2.27, 12.19], [2.98, 5.25, 12.19], [3.79, 3.09, 12.64], [5.13, 0.1, 12.64], [2.16, 0.07, 14.26], [0.82, 3.06, 14.26], [0.0, 0.89, 14.7], [2.98, 3.88, 14.7], [3.79, 1.71, 15.15], [5.13, 4.7, 15.15], [2.16, 4.67, 16.77], [0.82, 1.68, 16.77], [0.0, 5.49, 17.22], [2.98, 2.51, 17.22], [3.79, 0.34, 17.67], [5.13, 3.33, 17.67], [2.16, 3.3, 19.28], [0.82, 0.31, 19.28], [0.0, 4.12, 19.73], [2.98, 1.13, 19.73], [3.79, 4.94, 20.18], [5.13, 1.95, 20.18], [2.16, 1.92, 21.79], [0.82, 4.91, 21.79], [0.0, 2.75, 22.24], [2.98, 5.73, 22.24], [3.79, 3.57, 22.69], [5.13, 0.58, 22.69], [2.16, 0.56, 24.29], [0.81, 3.53, 24.3], [0.01, 1.39, 24.75], [2.96, 4.37, 24.74], [3.8, 2.21, 25.18], [5.14, 5.18, 25.18], [2.09, 5.03, 26.87], [0.87, 2.05, 26.89], [5.91, 5.91, 27.22], [3.0, 2.92, 27.23], [3.79, 0.76, 27.56], [5.11, 3.76, 27.74], [1.51, 3.55, 41.18], [4.49, 3.55, 40.71], [3.0, 2.05, 39.13], [3.0, 5.04, 39.14], [4.49, 3.55, 37.54], [1.51, 3.55, 37.48], [3.0, 5.04, 35.92], [3.0, 2.05, 35.9], [1.5, 3.55, 34.32], [4.5, 3.54, 34.34], [3.02, 2.09, 32.73], [3.02, 5.0, 32.75], [4.57, 3.53, 31.09], [1.49, 3.53, 31.14], [2.96, 4.88, 29.27], [2.93, 2.04, 29.59], [4.49, 0.56, 41.18], [1.51, 0.56, 40.71], [0.03, 5.04, 39.13], [0.03, 2.05, 39.14], [1.51, 0.56, 37.54], [4.49, 0.56, 37.48], [0.02, 2.05, 35.92], [0.02, 5.04, 35.9], [4.48, 0.56, 34.32], [1.52, 0.55, 34.31], [5.95, 5.04, 32.74], [0.01, 2.04, 32.75], [1.55, 0.53, 31.24], [4.45, 0.55, 31.14], [0.04, 1.84, 29.29], [0.11, 5.14, 29.61]], "relaxed_positions_A": [[2.11, 4.21, 6.82], [0.87, 1.22, 6.83], [0.06, 5.09, 7.25], [2.92, 2.1, 7.25], [3.81, 5.94, 7.4], [5.12, 2.96, 7.4], [2.16, 2.83, 9.27], [0.82, 5.81, 9.27], [5.94, 3.64, 9.7], [2.99, 0.65, 9.7], [3.81, 4.5, 10.11], [5.12, 1.51, 10.1], [2.16, 1.44, 11.74], [0.82, 4.43, 11.74], [0.0, 2.27, 12.19], [2.98, 5.25, 12.19], [3.79, 3.09, 12.64], [5.13, 0.1, 12.64], [2.16, 0.07, 14.26], [0.82, 3.06, 14.26], [0.0, 0.89, 14.7], [2.98, 3.88, 14.7], [3.79, 1.71, 15.15], [5.13, 4.7, 15.15], [2.16, 4.67, 16.77], [0.82, 1.68, 16.77], [0.0, 5.49, 17.22], [2.98, 2.51, 17.22], [3.79, 0.34, 17.67], [5.13, 3.33, 17.67], [2.16, 3.3, 19.28], [0.82, 0.31, 19.28], [0.0, 4.12, 19.73], [2.98, 1.13, 19.73], [3.79, 4.94, 20.18], [5.13, 1.95, 20.18], [2.16, 1.92, 21.79], [0.82, 4.91, 21.79], [0.0, 2.75, 22.24], [2.98, 5.73, 22.24], [3.79, 3.57, 22.69], [5.13, 0.58, 22.69], [2.16, 0.55, 24.3], [0.82, 3.54, 24.31], [0.02, 1.39, 24.76], [2.96, 4.38, 24.76], [3.81, 2.21, 25.16], [5.13, 5.18, 25.18], [2.08, 5.0, 26.88], [0.87, 2.04, 26.9], [5.91, 5.91, 27.22], [3.0, 2.91, 27.2], [3.79, 0.77, 27.56], [5.11, 3.75, 27.74], [1.52, 3.53, 41.27], [4.49, 3.53, 40.8], [3.01, 2.04, 39.22], [3.01, 5.02, 39.23], [4.49, 3.53, 37.64], [1.52, 3.53, 37.58], [3.0, 5.02, 36.01], [3.0, 2.04, 35.99], [1.51, 3.53, 34.39], [4.5, 3.53, 34.39], [3.03, 2.07, 32.75], [3.02, 4.99, 32.8], [4.57, 3.53, 31.09], [1.49, 3.52, 31.14], [2.97, 4.86, 29.26], [2.93, 2.02, 29.62], [4.49, 0.55, 41.27], [1.52, 0.54, 40.8], [0.03, 5.02, 39.22], [0.03, 2.04, 39.23], [1.52, 0.54, 37.64], [4.49, 0.54, 37.58], [0.03, 2.04, 36.01], [0.03, 5.02, 35.99], [4.48, 0.54, 34.39], [1.52, 0.54, 34.37], [5.95, 5.01, 32.77], [0.01, 2.03, 32.79], [1.55, 0.51, 31.26], [4.45, 0.52, 31.16], [0.04, 1.83, 29.3], [0.12, 5.14, 29.61]], "largest_force_eV_per_A": 0.02}, "notes_on_the_results": {"warnings": ["Alone, the slab of FeAs₂ has states deep in its gap, as a face that isn't fully reconstructed does. Its bare levels, the dipole and the work may therefore be far from a real surface's, and so may the line-up where the crystals hardly bond."]}, "run_times": ["structure search with the learned potential PET-MAD and D3 (86 atoms): 127 s on 16 vCPUs (AMD EPYC).", "r²SCAN+rVV10 potentials and edges of a bulk crystal in our DFT code (6 atoms): 11 s on 16 vCPUs (AMD EPYC).", "HSE06 band edges of a bulk crystal in our DFT code (6 atoms): 8 s on 16 vCPUs (AMD EPYC).", "r²SCAN+rVV10 relaxation of a slab in our DFT code, 3 runs (32 to 86 atoms): 41 to 308 s each on 16 vCPUs (AMD EPYC).", "r²SCAN+rVV10 single point of a slab in our DFT code, 3 runs (32 to 86 atoms): 20 to 217 s each on 16 vCPUs (AMD EPYC)."]}